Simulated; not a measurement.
{"formula": "Fr2LiGdBr6", "space_group": "Fm-3m", "property": "orbital make-up of the electronic states", "method": {"name": "r²SCAN+rVV10, with Löwdin's projections of the states", "program": "our DFT code", "known_error": "In our tests on 61 crystals, our DFT code and VASP agreed within 0.05 eV on a centre and 1 point on a share nine times in ten, but another choice of orbitals often changes a share by 10 to 60% of itself, and typically moves a centre by 0.1 eV, or by 0.3 for an early metal's d and 0.7 for a metal's p."}, "notes": ["Our DFT code projects the states on free atoms' orbitals, made orthogonal by Löwdin's method, and our own script averages over energy, so counts and shares are approximate.", "A shell's centre is the mean energy of the middle 80% of its filled states, over all its element's atoms, and its marks are the means around their 10% and 90% points. Its count includes its share of the bonds, so a formally empty shell has one too.", "r²SCAN puts Gd's filled 4f states about 3 eV too high, and its empty ones too low.", "Energies are from the valence-band top, and states are counted down to −12 eV, or −17 for Gd 5d and Br 4p. A shell may have gaps between its marks, so its centre is a mean and needn't be a level. Weight in a distant band can pull a mark far out, and the centre too.", "The shares of the highest filled and the lowest empty state are means over any states that are degenerate with them. Those within 0.3 eV can differ, since a flatter band nearby can outweigh that state.", "The rest of the states lies in shells that aren't named, such as most elements' outer s, or in no orbital, as between the atoms. Most metals' empty p shells aren't projected on, so their neighbours' counts and shares take in part of that weight.", "The d shell of Gd is wide enough to take in part of the neighbours' states, so its weight in the filled states can be too high.", "These states are calculated without spin–orbit coupling, which would split Br 4p and Gd 4f.", "The remaining notes are on the crystal's structure and ground state.", "Nearly all the compounds of Fr from which the hull is built are copies of like elements' compounds, so a missing competing phase is likelier than usual.", "The gap of a halide in r²SCAN+rVV10 is typically 25 to 35% too narrow, by our tests.", "With spin–orbit coupling a gap in r²SCAN+rVV10 is usually too narrow, so it needn't be nearer the real one than the gap without.", "r²SCAN+rVV10 can choose the wrong magnetic order, or give one to a crystal that really has none."], "caution": "The crystal's structure or ground state is in some doubt; see the notes after the results.", "structure": {"cell": {"a": 11.064}, "sites": [["Fr", "8c", 0.25, 0.25, 0.25], ["Li", "4a", 0, 0, 0], ["Gd", "4b", 0.5, 0.5, 0.5], ["Br", "24e", 0.2465, 0, 0]], "relaxed_in": "r²SCAN+rVV10", "starting_structure": "a guess, made by putting other elements into another crystal's structure, with its cell estimated from like compounds, by learned potentials and a fit to DFT's volumes"}, "values": {"filled_shells": {"Gd 5d": {"electrons_per_atom": 1.8, "centre_eV": null, "lower_mark_eV": null, "upper_mark_eV": -1.1}, "Gd 4f": {"electrons_per_atom": 7.1, "centre_eV": -3.65, "lower_mark_eV": -3.7, "upper_mark_eV": -3.6}, "Br 4p": {"electrons_per_atom": 5.6, "centre_eV": -1.13, "lower_mark_eV": -2.3, "upper_mark_eV": -0.3}}, "shares_within_0.3_eV_of_the_valence_band_top_percent": {"Br 4p": 98, "the rest": 1}, "shares_within_0.3_eV_of_the_conduction_band_bottom_percent": {"Gd 4f": 98, "Br 4p": 1, "the rest": 1}, "shares_of_the_highest_filled_state_percent": {"Br 4p": 100}, "shares_of_the_lowest_empty_state_percent": {"Gd 4f": 99, "the rest": 1}, "other_spins_edge_below_the_valence_band_top_eV": 0.0, "other_spins_edge_above_the_conduction_band_bottom_eV": 0.93, "top_and_bottom_have_opposite_spins": true}, "ground_state": {"method": "r²SCAN+rVV10", "program": "our DFT code", "energy_above_hull_meV_per_atom": 0, "magnetic_order": "ferromagnetic", "kind_of_order_is_decided_in_this_method": false}, "notes_on_the_results": {"notes": ["Part of Gd 5d lies far down, among the s bands, which pull its lower mark down to −13.3 eV, and can pull its centre too, which comes out at −2.96 eV, so neither is given as a value.", "The remaining notes are on the crystal's structure and ground state.", "The magnetic order is undecided, since the lowest states are too close to rank with confidence. The spins lie 7.8 Å or more apart and hardly couple, so they would be paramagnetic at all but the lowest temperatures."]}, "run_times": {"this_property": ["Our DFT code, r²SCAN+rVV10 single point with density of states (10 atoms, 4×4×4 k-mesh, 9×9×9 k-mesh for the density of states, spin-polarised): 35 s on 16 vCPUs (AMD EPYC)."]}}